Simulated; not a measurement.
{"material": "Cmc2₁ K₂S₃(010) on 4H SiC(11-20)", "family": "junctions of semiconductors and insulators", "design": {"substrate": "SiC 4H", "film": "K2S3", "fit": 1}, "method": "One abrupt interface between two stoichiometric slabs in vacuum, at 0 K, with the film strained to the substrate. Indices are on the axes of each space group's standard setting. Each crystal was relaxed beforehand in r²SCAN+rVV10 in VASP. The learned potential PET-MAD ranked its faces and endings, and with D3 chose the arrangement, and but for magnetic metals and some other magnets set the film's thinning and inner displacements and each slab's far face, which DFT holds as they are. r²SCAN+rVV10 in our DFT code (PAW, 480 eV, dipole correction) relaxed up to 6 Å on each side of the interface, and the same atoms of each slab alone, for up to three pairs of endings. The values are those of the pair with the highest work of separation less the cost of its two cuts, which is the potential's less what the bare slabs gain in DFT. Band edges are those of the unstrained bulk crystals in HSE06, plus any spin–orbit shift from r²SCAN in VASP, lined up by the atoms' potentials in each slab's middle, and followed to the interface along any field there.", "check_against_measurements": {"summary": "The valence offsets were compared with published measurements on 103 pairs, whatever face was measured, and the conduction offsets on 40, many of them derived from measured gaps. They were 0.91 and 0.93 eV off (root mean square). Half of the valence offsets were within 0.38 eV, but 19 missed by over 1 eV, and the worst by 3.9 eV. Sorted afterwards, those with a face that is said to be made neutral by a partly filled plane, or with a warning of a field, did no better than predicting no change, and those with a gap of over 6 eV were about 1.2 eV off. The work and the dipole are unchecked. About a fifth of the library was added after this comparison: most of its magnets, ordered alloys and semimetals, every crystal of over 24 atoms, and those with Pr, Nd or a noble gas.", "properties": {"valence offset": {"bar": "missed, with a mean error in a change of 0.92 eV, against a bar of 0.35 and 1.76 for predicting no change", "least_change_taken_as_resolved": "0.95 eV"}, "conduction offset": {"bar": "missed, with a mean error in a change of 0.70 eV, against a bar of 0.35 and 1.42 for predicting no change", "least_change_taken_as_resolved": "0.95 eV"}}}, "warnings": ["Nothing tests how far the two crystals would react in time, or whether this interface could be grown. Other faces, endings or oxygen contents can give very different values."], "caution": "Some of these results are doubtful; see the notes after them.", "substrate": {"formula": "SiC", "space_group": "P6_3mc (4H)", "lattice_lengths_A": [3.074, 3.074, 10.063], "face": "(11-20)", "cells_in_the_ending": 1, "outer_planes_before_relaxing": "Si₄C₄, Si₄C₄ at 1.5 Å", "on_the_relaxed_bare_face": "each element's outermost atom lies at a depth of 0.0 Å for C and 0.2 Å for Si", "hse06_gap_eV": 3.14, "r2scan_rvv10_gap_without_spin_orbit_coupling_eV": 2.57, "spin_orbit_coupling_included": false, "bare_ionisation_energy_eV": 6.57, "bare_electron_affinity_eV": 3.43}, "film": {"formula": "K2S3", "space_group": "Cmc2_1", "lattice_lengths_A": [7.272, 9.871, 7.346], "face": "(010)", "cells_in_the_ending": 1, "outer_planes_before_relaxing": "S, S₂ at 0.5 Å, K₂ at 1.1 Å, K₂ at 2.9 Å", "on_the_relaxed_bare_face": "each element's outermost atom lies at a depth of 0.0 Å for S and 0.8 Å for K", "note": "The lattice lengths are the unstrained crystal's, and the bare levels the strained film's.", "hse06_gap_eV": 2.37, "r2scan_rvv10_gap_without_spin_orbit_coupling_eV": 1.57, "spin_orbit_coupling_included": false, "bare_ionisation_energy_eV": 5.42, "bare_electron_affinity_eV": 3.05}, "fit": "2 cells of K₂S₃(010) on 2 of SiC(11-20), with [101] along [0001], in 107.2 Å² and 272 atoms; the film is strained by +3.1% and −2.7% in the plane and +0.1% along its normal", "values": {"valence_offset_eV": 0.2, "conduction_offset_eV": -0.58, "work_of_separation_J_per_m2": 1.3, "shortest_distance_across_A": 1.8, "interface_dipole_eV": -0.96, "alignment": "straddling (type I), with the lower conduction edge in K₂S₃ and the higher valence edge in K₂S₃"}, "standard_errors": {}, "definitions": {"valence_offset_eV": "The film's valence edge less the substrate's.", "conduction_offset_eV": "The film's conduction edge less the substrate's.", "work_of_separation_J_per_m2": "The energy to part the interface into two relaxed slabs, with the film still strained.", "shortest_distance_across_A": "The shortest distance between an atom of the substrate and one of the film.", "interface_dipole_eV": "How far joining raises the film's levels against the substrate's, from where a common vacuum level puts them."}, "search": ["the learned potential PET-MAD, with D3's dispersion, relaxed 32 placings of 2 pairs of endings, and has a work of separation of 1.30 J/m² for this one", "SiC ends, before relaxing and in one cell of its face, in Si₄C₄, Si₄C₄ at 1.5 Å", "K₂S₃ ends, before relaxing and in one cell of its face, in S, S₂ at 0.5 Å, K₂ at 1.1 Å, K₂ at 2.9 Å"], "other_endings": ["in the same DFT with K₂S₃ ending in K, K at 0.3 Å, S₂ at 0.8 Å, S at 1.3 Å, which ranks 0.40 J/m² behind: valence offset −0.57 eV, conduction offset −1.35 eV, dipole −3.47 eV and work of separation 0.90 J/m², with a bare ionisation energy of 3.67 eV for K₂S₃ and S–Si nearest across (its joined cell's furthest atom, of S, moved 1.07 Å)"], "bonding": "shortest distance across 1.80 Å (S–C, the film's atom first); contacts within 1.17 times their covalent radii and 0.7 Å of both atoms' shortest: S–C 1.9 per nm² at 1.80–1.82 Å, S–Si 3.7 per nm² at 2.14–2.27 Å, K–C 3.7 per nm² at 2.80–3.04 Å, K–Si 1.9 per nm² at 3.51–3.60 Å", "structure": {"cell_A": [[0.0, 10.063, 0.0], [-10.649, 0.0, 0.0], [0.0, 0.0, 50.4]], "symbols": "Si Si Si Si C C C C Si Si Si Si C C C C Si Si Si Si C C C C Si Si Si Si C C C C Si Si Si Si C C C C Si Si Si Si C C C C Si Si Si Si C C C C Si Si Si Si C C C C Si Si Si Si C C C C Si Si Si Si C C C C Si Si Si Si C C C C Si Si Si Si C C C C Si Si Si Si C C C C Si Si Si Si C C C C Si Si Si Si C C C C Si Si Si Si C C C C Si Si Si Si C C C C Si Si Si Si C C C C Si Si Si Si C C C C Si Si Si Si C C C C Si Si Si Si C C C C Si Si Si Si C C C C Si Si Si Si C C C C Si Si Si Si C C C C S S S K K K K S S S S S S K K K K S S S S S S K K K K S S S S S S K K K K S S S S S S K K K K S S S S S S K K K K S S S S S S K K K K S S S S S S K K K K S S S", "substrate_atoms": 192, "positions_from_the_learned_potential_A": [[-2.47, 0.12, 6.82], [-2.86, 5.15, 6.82], [-4.24, 2.62, 6.85], [-1.08, 7.65, 6.85], [-2.68, 1.85, 6.58], [-2.65, 6.88, 6.58], [-4.42, 4.35, 6.66], [-0.91, 9.38, 6.66], [-5.31, 10.05, 8.1], [-5.35, 5.02, 8.09], [-1.78, 2.51, 8.07], [-3.55, 7.54, 8.07], [-5.35, 1.87, 8.12], [-5.3, 6.9, 8.12], [-1.77, 4.39, 8.11], [-3.56, 9.42, 8.11], [-2.65, 10.06, 9.68], [-2.68, 5.03, 9.68], [-4.44, 2.52, 9.68], [-0.89, 7.55, 9.68], [-2.66, 1.89, 9.65], [-2.67, 6.92, 9.65], [-4.45, 4.41, 9.66], [-0.87, 9.44, 9.67], [-5.32, 10.06, 11.2], [-5.33, 5.03, 11.2], [-1.78, 2.51, 11.2], [-3.55, 7.54, 11.2], [-5.33, 1.88, 11.2], [-5.32, 6.91, 11.2], [-1.78, 4.41, 11.2], [-3.55, 9.44, 11.2], [-2.66, 10.06, 12.74], [-2.66, 5.03, 12.74], [-4.44, 2.52, 12.74], [-0.89, 7.55, 12.74], [-2.66, 1.88, 12.74], [-2.66, 6.92, 12.74], [-4.44, 4.41, 12.74], [-0.89, 9.44, 12.74], [-5.32, 10.06, 14.28], [-5.32, 5.03, 14.28], [-1.77, 2.52, 14.28], [-3.55, 7.55, 14.28], [-5.32, 1.88, 14.28], [-5.32, 6.92, 14.28], [-1.77, 4.41, 14.28], [-3.55, 9.44, 14.28], [-2.66, 10.06, 15.81], [-2.66, 5.03, 15.81], [-4.44, 2.52, 15.81], [-0.89, 7.55, 15.81], [-2.66, 1.88, 15.81], [-2.66, 6.92, 15.81], [-4.44, 4.41, 15.81], [-0.89, 9.44, 15.81], [-5.32, 10.06, 17.35], [-5.32, 5.03, 17.35], [-1.77, 2.52, 17.35], [-3.55, 7.55, 17.35], [-5.32, 1.88, 17.35], [-5.32, 6.92, 17.35], [-1.77, 4.41, 17.35], [-3.55, 9.44, 17.35], [-2.66, 10.06, 18.89], [-2.67, 5.03, 18.89], [-4.44, 2.52, 18.88], [-0.89, 7.55, 18.9], [-2.66, 1.88, 18.88], [-2.66, 6.92, 18.9], [-4.44, 4.41, 18.89], [-0.88, 9.44, 18.9], [-5.3, 10.06, 20.37], [-5.32, 5.03, 20.42], [-1.77, 2.52, 20.4], [-3.55, 7.54, 20.46], [-5.33, 1.88, 20.41], [-5.31, 6.92, 20.41], [-1.79, 4.42, 20.44], [-3.53, 9.44, 20.43], [-2.66, 10.05, 22.01], [-2.7, 5.05, 22.02], [-4.44, 2.56, 21.9], [-0.96, 7.58, 21.99], [-2.7, 1.87, 21.94], [-2.69, 6.92, 22.05], [-4.45, 4.42, 22.0], [-0.89, 9.44, 22.03], [-5.15, 0.05, 23.17], [-5.49, 5.12, 23.47], [-1.64, 2.58, 23.26], [-3.68, 7.56, 23.64], [-5.33, 1.87, 23.44], [-5.38, 6.92, 23.5], [-1.73, 4.34, 23.45], [-3.6, 9.41, 23.47], [-7.8, 0.12, 6.82], [-8.18, 5.15, 6.82], [-9.57, 2.62, 6.85], [-6.41, 7.65, 6.85], [-8.0, 1.85, 6.58], [-7.97, 6.88, 6.58], [-9.75, 4.35, 6.66], [-6.23, 9.38, 6.66], [-10.63, 10.05, 8.1], [-0.02, 5.02, 8.09], [-7.1, 2.51, 8.07], [-8.87, 7.54, 8.07], [-0.02, 1.87, 8.12], [-10.63, 6.9, 8.12], [-7.1, 4.39, 8.11], [-8.88, 9.42, 8.11], [-7.98, 10.06, 9.68], [-8.0, 5.03, 9.68], [-9.76, 2.52, 9.68], [-6.21, 7.55, 9.68], [-7.98, 1.89, 9.65], [-7.99, 6.92, 9.65], [-9.78, 4.41, 9.66], [-6.2, 9.44, 9.67], [-10.65, 10.06, 11.2], [-0.0, 5.03, 11.2], [-7.1, 2.51, 11.2], [-8.87, 7.54, 11.2], [-0.0, 1.88, 11.2], [-10.65, 6.91, 11.2], [-7.1, 4.41, 11.2], [-8.87, 9.44, 11.2], [-7.99, 10.06, 12.74], [-7.99, 5.03, 12.74], [-9.76, 2.52, 12.74], [-6.21, 7.55, 12.74], [-7.99, 1.88, 12.74], [-7.99, 6.92, 12.74], [-9.76, 4.41, 12.74], [-6.21, 9.44, 12.74], [-10.65, 10.06, 14.28], [-10.65, 5.03, 14.28], [-7.1, 2.52, 14.28], [-8.87, 7.55, 14.28], [-10.65, 1.88, 14.28], [-10.65, 6.92, 14.28], [-7.1, 4.41, 14.28], [-8.87, 9.44, 14.28], [-7.99, 10.06, 15.81], [-7.99, 5.03, 15.81], [-9.76, 2.52, 15.81], [-6.21, 7.55, 15.81], [-7.99, 1.88, 15.81], [-7.99, 6.92, 15.81], [-9.76, 4.41, 15.81], [-6.21, 9.44, 15.81], [-10.65, 10.06, 17.35], [-10.65, 5.03, 17.35], [-7.1, 2.52, 17.35], [-8.87, 7.55, 17.35], [-10.65, 1.88, 17.35], [-10.65, 6.92, 17.35], [-7.1, 4.41, 17.35], [-8.87, 9.44, 17.35], [-7.99, 0.0, 18.87], [-7.98, 5.02, 18.88], [-9.76, 2.51, 18.9], [-6.2, 7.54, 18.89], [-7.99, 1.88, 18.89], [-7.98, 6.91, 18.87], [-9.76, 4.4, 18.88], [-6.21, 9.43, 18.87], [-10.65, 10.06, 20.44], [-0.02, 5.02, 20.39], [-7.11, 2.51, 20.44], [-8.87, 7.55, 20.38], [-10.65, 1.88, 20.44], [-0.01, 6.92, 20.47], [-7.09, 4.39, 20.39], [-8.87, 9.44, 20.39], [-7.98, 0.0, 21.94], [-7.95, 4.97, 21.97], [-9.77, 2.48, 22.04], [-6.17, 7.52, 22.0], [-7.98, 1.87, 22.02], [-7.92, 6.86, 21.88], [-9.73, 4.37, 21.92], [-6.23, 9.42, 21.9], [-10.5, 0.05, 23.49], [-0.14, 5.02, 23.21], [-7.12, 2.56, 23.59], [-8.92, 7.64, 23.14], [-0.05, 1.84, 23.53], [-10.56, 6.85, 23.44], [-7.12, 4.36, 23.42], [-8.86, 9.35, 23.34], [-0.52, 2.46, 43.82], [-0.03, 4.41, 43.3], [-7.81, 7.07, 43.32], [-8.51, 0.03, 43.03], [-7.63, 4.14, 42.38], [-10.06, 6.48, 40.98], [-0.64, 2.59, 40.77], [-5.1, 4.53, 40.35], [-7.98, 1.81, 40.33], [-8.4, 9.88, 39.88], [-8.36, 4.84, 38.92], [-8.01, 6.85, 38.48], [-10.38, 4.5, 38.47], [-5.94, 2.56, 37.93], [-10.05, 1.43, 37.62], [-2.07, 3.94, 36.16], [-8.6, 5.08, 35.85], [-7.72, 1.98, 35.31], [-5.35, 4.33, 35.3], [-5.7, 2.32, 34.86], [-0.37, 2.33, 33.98], [-0.02, 4.33, 33.54], [-7.71, 7.02, 33.52], [-8.6, 0.04, 32.99], [-7.39, 3.94, 32.68], [-10.05, 6.46, 31.22], [-0.61, 2.56, 30.91], [-5.05, 4.5, 30.37], [-8.01, 1.81, 30.36], [-8.36, 9.87, 29.91], [-8.3, 4.91, 29.04], [-7.97, 6.9, 28.49], [-10.3, 4.52, 28.58], [-5.84, 2.5, 27.92], [-9.94, 1.44, 27.7], [-1.77, 4.27, 26.35], [-8.2, 4.84, 25.97], [-7.73, 1.85, 25.5], [-4.6, 4.24, 25.35], [-4.24, 2.26, 24.84], [-5.84, 7.49, 43.82], [-5.36, 9.44, 43.3], [-2.49, 2.03, 43.32], [-3.19, 5.06, 43.03], [-2.3, 9.17, 42.38], [-4.74, 1.44, 40.98], [-5.97, 7.63, 40.77], [-10.42, 9.56, 40.35], [-2.66, 6.84, 40.33], [-3.08, 4.85, 39.88], [-3.04, 9.87, 38.92], [-2.69, 1.82, 38.48], [-5.05, 9.53, 38.47], [-0.61, 7.59, 37.93], [-4.73, 6.46, 37.62], [-7.39, 8.97, 36.16], [-3.27, 0.04, 35.85], [-2.39, 7.02, 35.31], [-0.02, 9.36, 35.3], [-0.37, 7.36, 34.86], [-5.7, 7.36, 33.98], [-5.35, 9.36, 33.54], [-2.39, 1.99, 33.52], [-3.27, 5.08, 32.99], [-2.07, 8.97, 32.68], [-4.73, 1.43, 31.22], [-5.93, 7.59, 30.91], [-10.38, 9.53, 30.37], [-2.68, 6.85, 30.36], [-3.04, 4.84, 29.91], [-3.01, 9.91, 29.18], [-2.57, 1.79, 28.56], [-5.03, 9.58, 28.7], [-0.76, 7.57, 28.13], [-4.8, 6.48, 27.87], [-7.42, 8.91, 25.96], [-3.24, 9.86, 26.21], [-2.94, 6.99, 25.55], [-0.38, 9.27, 25.47], [-10.39, 7.29, 25.2]], "relaxed_positions_A": [[-2.47, 0.12, 6.82], [-2.86, 5.15, 6.82], [-4.24, 2.62, 6.85], [-1.08, 7.65, 6.85], [-2.68, 1.85, 6.58], [-2.65, 6.88, 6.58], [-4.42, 4.35, 6.66], [-0.91, 9.38, 6.66], [-5.31, 10.05, 8.1], [-5.35, 5.02, 8.09], [-1.78, 2.51, 8.07], [-3.55, 7.54, 8.07], [-5.35, 1.87, 8.12], [-5.3, 6.9, 8.12], [-1.77, 4.39, 8.11], [-3.56, 9.42, 8.11], [-2.65, 10.06, 9.68], [-2.68, 5.03, 9.68], [-4.44, 2.52, 9.68], [-0.89, 7.55, 9.68], [-2.66, 1.89, 9.65], [-2.67, 6.92, 9.65], [-4.45, 4.41, 9.66], [-0.87, 9.44, 9.67], [-5.32, 10.06, 11.2], [-5.33, 5.03, 11.2], [-1.78, 2.51, 11.2], [-3.55, 7.54, 11.2], [-5.33, 1.88, 11.2], [-5.32, 6.91, 11.2], [-1.78, 4.41, 11.2], [-3.55, 9.44, 11.2], [-2.66, 10.06, 12.74], [-2.66, 5.03, 12.74], [-4.44, 2.52, 12.74], [-0.89, 7.55, 12.74], [-2.66, 1.88, 12.74], [-2.66, 6.92, 12.74], [-4.44, 4.41, 12.74], [-0.89, 9.44, 12.74], [-5.32, 10.06, 14.28], [-5.32, 5.03, 14.28], [-1.77, 2.52, 14.28], [-3.55, 7.55, 14.28], [-5.32, 1.88, 14.28], [-5.32, 6.92, 14.28], [-1.77, 4.41, 14.28], [-3.55, 9.44, 14.28], [-2.66, 10.06, 15.81], [-2.66, 5.03, 15.81], [-4.44, 2.52, 15.81], [-0.89, 7.55, 15.81], [-2.66, 1.88, 15.81], [-2.66, 6.92, 15.81], [-4.44, 4.41, 15.81], [-0.89, 9.44, 15.81], [-5.32, 10.06, 17.35], [-5.32, 5.03, 17.35], [-1.77, 2.52, 17.35], [-3.55, 7.55, 17.35], [-5.32, 1.88, 17.35], [-5.32, 6.92, 17.35], [-1.77, 4.41, 17.35], [-3.55, 9.44, 17.35], [-2.66, 10.06, 18.89], [-2.67, 5.03, 18.89], [-4.44, 2.52, 18.88], [-0.89, 7.55, 18.9], [-2.66, 1.88, 18.88], [-2.66, 6.92, 18.9], [-4.44, 4.41, 18.89], [-0.88, 9.44, 18.9], [-5.3, 10.06, 20.39], [-5.33, 5.04, 20.43], [-1.77, 2.52, 20.41], [-3.54, 7.55, 20.46], [-5.33, 1.88, 20.41], [-5.31, 6.92, 20.42], [-1.8, 4.42, 20.44], [-3.53, 9.44, 20.43], [-2.67, 10.05, 22.03], [-2.69, 5.05, 22.02], [-4.44, 2.56, 21.92], [-0.95, 7.56, 22.0], [-2.7, 1.87, 21.94], [-2.68, 6.92, 22.06], [-4.45, 4.42, 22.01], [-0.88, 9.43, 22.05], [-5.16, 0.05, 23.21], [-5.49, 5.13, 23.48], [-1.66, 2.57, 23.28], [-3.67, 7.57, 23.64], [-5.32, 1.87, 23.46], [-5.39, 6.93, 23.53], [-1.73, 4.33, 23.45], [-3.59, 9.41, 23.49], [-7.8, 0.12, 6.82], [-8.18, 5.15, 6.82], [-9.57, 2.62, 6.85], [-6.41, 7.65, 6.85], [-8.0, 1.85, 6.58], [-7.97, 6.88, 6.58], [-9.75, 4.35, 6.66], [-6.23, 9.38, 6.66], [-10.63, 10.05, 8.1], [-0.02, 5.02, 8.09], [-7.1, 2.51, 8.07], [-8.87, 7.54, 8.07], [-0.02, 1.87, 8.12], [-10.63, 6.9, 8.12], [-7.1, 4.39, 8.11], [-8.88, 9.42, 8.11], [-7.98, 10.06, 9.68], [-8.0, 5.03, 9.68], [-9.76, 2.52, 9.68], [-6.21, 7.55, 9.68], [-7.98, 1.89, 9.65], [-7.99, 6.92, 9.65], [-9.78, 4.41, 9.66], [-6.2, 9.44, 9.67], [-10.65, 10.06, 11.2], [-0.0, 5.03, 11.2], [-7.1, 2.51, 11.2], [-8.87, 7.54, 11.2], [-0.0, 1.88, 11.2], [-10.65, 6.91, 11.2], [-7.1, 4.41, 11.2], [-8.87, 9.44, 11.2], [-7.99, 10.06, 12.74], [-7.99, 5.03, 12.74], [-9.76, 2.52, 12.74], [-6.21, 7.55, 12.74], [-7.99, 1.88, 12.74], [-7.99, 6.92, 12.74], [-9.76, 4.41, 12.74], [-6.21, 9.44, 12.74], [-10.65, 10.06, 14.28], [-10.65, 5.03, 14.28], [-7.1, 2.52, 14.28], [-8.87, 7.55, 14.28], [-10.65, 1.88, 14.28], [-10.65, 6.92, 14.28], [-7.1, 4.41, 14.28], [-8.87, 9.44, 14.28], [-7.99, 10.06, 15.81], [-7.99, 5.03, 15.81], [-9.76, 2.52, 15.81], [-6.21, 7.55, 15.81], [-7.99, 1.88, 15.81], [-7.99, 6.92, 15.81], [-9.76, 4.41, 15.81], [-6.21, 9.44, 15.81], [-10.65, 10.06, 17.35], [-10.65, 5.03, 17.35], [-7.1, 2.52, 17.35], [-8.87, 7.55, 17.35], [-10.65, 1.88, 17.35], [-10.65, 6.92, 17.35], [-7.1, 4.41, 17.35], [-8.87, 9.44, 17.35], [-7.99, 0.0, 18.88], [-7.98, 5.02, 18.88], [-9.76, 2.51, 18.9], [-6.2, 7.54, 18.89], [-7.99, 1.89, 18.9], [-7.98, 6.91, 18.87], [-9.76, 4.4, 18.88], [-6.21, 9.44, 18.88], [-10.65, 10.06, 20.45], [-0.02, 5.02, 20.4], [-7.11, 2.52, 20.45], [-8.87, 7.55, 20.39], [-10.64, 1.88, 20.45], [-0.0, 6.92, 20.47], [-7.1, 4.4, 20.4], [-8.87, 9.44, 20.4], [-7.98, 0.01, 21.95], [-7.95, 4.98, 21.98], [-9.78, 2.48, 22.05], [-6.17, 7.52, 22.0], [-7.99, 1.88, 22.03], [-7.92, 6.87, 21.88], [-9.73, 4.38, 21.92], [-6.23, 9.43, 21.92], [-10.49, 0.06, 23.49], [-0.13, 5.02, 23.23], [-7.13, 2.56, 23.61], [-8.89, 7.64, 23.18], [-0.05, 1.86, 23.57], [-10.52, 6.83, 23.49], [-7.13, 4.37, 23.45], [-8.86, 9.36, 23.35], [-0.51, 2.46, 43.86], [-0.02, 4.41, 43.34], [-7.8, 7.07, 43.36], [-8.51, 0.04, 43.07], [-7.62, 4.15, 42.42], [-10.05, 6.48, 41.02], [-0.63, 2.6, 40.81], [-5.09, 4.53, 40.39], [-7.98, 1.81, 40.37], [-8.39, 9.88, 39.92], [-8.35, 4.84, 38.96], [-8.0, 6.85, 38.52], [-10.37, 4.51, 38.51], [-5.93, 2.57, 37.97], [-10.04, 1.43, 37.66], [-2.06, 3.95, 36.2], [-8.59, 5.08, 35.89], [-7.71, 1.99, 35.35], [-5.34, 4.34, 35.35], [-5.69, 2.33, 34.9], [-0.36, 2.33, 34.02], [-0.01, 4.34, 33.58], [-7.7, 7.02, 33.56], [-8.59, 0.05, 33.03], [-7.38, 3.95, 32.72], [-10.04, 6.46, 31.26], [-0.6, 2.57, 30.95], [-5.04, 4.51, 30.41], [-8.0, 1.82, 30.4], [-8.35, 9.88, 29.96], [-8.29, 4.91, 29.08], [-7.97, 6.91, 28.56], [-10.29, 4.54, 28.62], [-5.81, 2.52, 27.95], [-9.92, 1.46, 27.71], [-1.77, 4.26, 26.36], [-8.13, 4.91, 26.02], [-7.7, 1.87, 25.55], [-4.61, 4.28, 25.39], [-4.25, 2.28, 24.85], [-5.83, 7.5, 43.86], [-5.35, 9.44, 43.34], [-2.48, 2.04, 43.36], [-3.18, 5.07, 43.07], [-2.3, 9.18, 42.42], [-4.73, 1.45, 41.02], [-5.96, 7.63, 40.81], [-10.41, 9.56, 40.39], [-2.65, 6.84, 40.37], [-3.07, 4.85, 39.92], [-3.03, 9.88, 38.96], [-2.68, 1.82, 38.52], [-5.04, 9.54, 38.51], [-0.6, 7.6, 37.97], [-4.72, 6.47, 37.66], [-7.38, 8.98, 36.2], [-3.26, 0.05, 35.89], [-2.38, 7.02, 35.35], [-0.01, 9.37, 35.35], [-0.37, 7.36, 34.9], [-5.69, 7.36, 34.02], [-5.34, 9.37, 33.58], [-2.38, 1.99, 33.56], [-3.26, 5.08, 33.03], [-2.06, 8.98, 32.72], [-4.72, 1.43, 31.26], [-5.93, 7.6, 30.95], [-10.37, 9.54, 30.41], [-2.68, 6.85, 30.4], [-3.03, 4.84, 29.96], [-3.0, 9.92, 29.19], [-2.58, 1.82, 28.6], [-5.03, 9.59, 28.75], [-0.76, 7.58, 28.14], [-4.8, 6.49, 27.9], [-7.38, 8.91, 25.97], [-3.25, 9.9, 26.23], [-2.94, 7.0, 25.57], [-0.36, 9.27, 25.5], [-10.38, 7.3, 25.24]], "largest_force_eV_per_A": 0.06}, "notes_on_the_results": {"warnings": ["The joined cell has rearranged, moving an atom of S in K₂S₃ by 1.5 Å, and another search could end elsewhere.", "The crystals have begun to react or mix, and the values include that. These atoms have lost at least half of their shortest bonds to their own crystal, and are bonded to the other: 2 S of K₂S₃ (from S to Si) and 2 S of K₂S₃ (from S to C)."]}, "run_times": ["structure search with the learned potential PET-MAD and D3 (272 atoms): 736 s on 16 vCPUs (AMD EPYC).", "r²SCAN+rVV10 potentials and edges of a bulk crystal in our DFT code, 2 runs (8 to 10 atoms): 6 to 9 s each on 16 vCPUs (AMD EPYC).", "HSE06 band edges of a bulk crystal in our DFT code, 2 runs (8 to 10 atoms): 6 to 12 s each on 16 vCPUs (AMD EPYC).", "r²SCAN+rVV10 relaxation of a slab in our DFT code, 5 runs (80 to 272 atoms): 43 to 984 s each on 16 vCPUs (AMD EPYC, Intel Xeon).", "r²SCAN+rVV10 single point of a slab in our DFT code, 5 runs (80 to 272 atoms): 19 to 442 s each on 16 vCPUs (AMD EPYC, Intel Xeon)."]}